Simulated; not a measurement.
{"property": "nucleation of a metal on a surface: a small cluster, flat against heaped", "metal": "Pt", "atoms": 5, "substrate": "bare TiN(100)", "series": ["Pt clusters on bare TiN(100), by the number of atoms", "Clusters of 5 atoms on bare TiN(100), by the metal", "Clusters of 5 Pt atoms, by the substrate"], "slab": "The slab was cut from the bulk crystal, with 4 atomic layers. The lowest 2 are held at the bulk's places. Its cell has 104 atoms. ", "method": "Plane-wave PAW DFT, with a dipole correction, a 3×3 k-mesh and 0.15 eV of Gaussian smearing, from which the energies are extrapolated to none. r²SCAN+rVV10 (cutoff 570 eV) chose the structures. RPBE (510 eV) and PBEsol (510 eV) relaxed those again wherever they give a value, with no wider search. All are on r²SCAN+rVV10's lattice. In the DFT code each final energy had a search for lower electronic states with collinear spins, which doesn't try every magnetic order. There is no spin–orbit, zero-point or thermal term, and no vibrations were calculated. The free atom is in each method's lowest state, which needn't be the real atom's.", "search": "The learned potentials PET-MAD-S v1.6.0 and PET-OMat-S v1.0.0 (with D3) and a third one relaxed 470 random, grown and altered starts, and any that split or came within 4.3 Å of its periodic image was dropped. r²SCAN+rVV10 at 450 eV on a 2×2 k-mesh shifted off Γ began to relax 23 of their low structures, and went on with 8, of which 4 had the full settings. A potential also chose some of the relaxations' steps, but every structure here ends on DFT's own forces (at most 0.06 eV/Å, or 0.08 in the other relaxed methods).", "definitions": "A cluster is heaped if an atom sits on top of others, or stands over 1.2 Å above one and clearly further from the slab, so an upright one counts. Any other is called flat, and can be tilted, puckered or even three-dimensional. Either may be a saddle. One under which a bond of the slab has parted counts apart, as reacted. Reactions, alloying and defects weren't searched for. But for their difference, the energies are of the lower of flat and heaped, and a positive binding is a gain.", "known_errors": "This method missed our own marks against measurements. In r²SCAN+rVV10, dimers' binding on metals had a median error of 47% (0.09 eV; always guessing the measured median gives 34%), too strong in 6 of 14, with the right sign in 10 of 11 changes over 0.1 eV. Lone atoms' binding, nearly all on metals, had a median error of 26% (0.53 eV; always guessing the measured median gives 15%), too strong in 21 of 26, with the right sign in 48 of 62 changes over 0.1 eV. Whether the flat cluster of six is the lower gave the observed wetting in 50 of 59 pairs, and wrongly said 'wets' in 9 and 'does not wet' in 0, while guessing that metals alone are wetted gets 50. No nitride, silica or passivated face was among these. A search of twice the effort from another seed, on 25 random pairs of this sort, ended over 0.1 eV lower for 8 of 129 structures and as much higher for 1 (by at most 1.2 eV, or 11% of that one's binding against free atoms). It found 6 forms that the first hadn't, and missed 3. With a denser mesh (and a metal one layer thicker) or a wider sheet, the binding per atom of 12 clusters of four against free atoms moved by at most 0.09 eV (2%). Heaped less flat moved by at most 0.11 eV (10% of its mean size), but for one case whose new search missed the lowest heap, by 2.0 eV.", "doubts": ["Some of these results are doubtful; see the notes after them."], "energies_eV": {"heaped less flat, for the whole cluster (positive if flat is lower)": {"r²SCAN+rVV10": 0.01, "RPBE": 0.01, "PBEsol": -0.67}, "binding per atom, against lone adatoms": {"r²SCAN+rVV10": 0.72, "RPBE": 0.57, "PBEsol": 0.92}, "binding of the last atom, against a lone adatom": {"r²SCAN+rVV10": 0.78, "RPBE": 0.75, "PBEsol": 0.76}, "energy per atom over the bulk metal": {"r²SCAN+rVV10": 1.09, "RPBE": 0.82, "PBEsol": 1.17}, "binding per atom, against free atoms": {"r²SCAN+rVV10": 5.02, "RPBE": 4.01, "PBEsol": 5.24}, "binding against two clusters, of 3 and 2 atoms": {"r²SCAN+rVV10": 1.09, "RPBE": 0.91, "PBEsol": 1.32}}, "agreement_on_the_sign": {"heaped less flat, for the whole cluster (positive if flat is lower)": "too close to tell, as a value is within 0.05 eV of zero", "binding per atom, against lone adatoms": "all 3 methods agree"}, "structures_in_r²SCAN+rVV10": {"surface_cell_ang": [[10.77, 0.0], [0.0, 10.77]], "flat": {"shape": "planar", "raised_atoms": 0, "distances_between_neighbours_ang": [2.58, 2.58, 2.58, 2.58, 2.68, 2.78], "each_atom's_nearest_in_the_slab_ang": ["Ti 2.47, Ti 2.70", "Ti 2.47, Ti 2.67", "Ti 2.48, Ti 2.67", "Ti 2.47, Ti 2.70", "Ti 2.42"], "heights_over_the_clean_slab's_highest_atom_but_H_ang": [2.3, 2.32, 2.32, 2.3, 2.45], "largest_move_of_a_slab_atom_but_H_ang": 0.55, "bader_charge_e": -2.47, "atoms'_Hirshfeld_moments_muB": [0.0, 0.0, 0.0, 0.0, 0.0], "moment_of_the_cell_muB": 0.0, "work_function_eV": 4.32, "binding_within_the_cluster_lifted_off_and_frozen_eV": 13.99, "binding_of_that_frozen_cluster_to_the_slab_eV": 11.1, "distance_to_its_periodic_image_ang": 5.9, "atoms_from_its_middle_ang": ["Pt 0.86 -1.24 -0.04", "Pt -2.21 0.92 -0.02", "Pt -1.67 -1.70 -0.02", "Pt 0.31 1.48 -0.04", "Pt 2.71 0.55 0.11"], "nearest_slab_atoms_ang": ["Ti 3.39 0.68 -2.21", "Ti -3.14 1.51 -2.22", "Ti 1.75 -1.80 -2.27", "Ti 0.92 2.34 -2.27", "Ti -2.33 -2.60 -2.23", "Ti -0.70 -0.14 -1.95", "N -0.29 -2.23 -2.53", "N -1.13 1.95 -2.53", "N -2.80 -0.56 -2.50", "N 1.33 0.27 -2.55", "N 3.01 2.77 -2.38", "N 3.84 -1.40 -2.38"]}, "heaped": {"shape": "three-dimensional", "raised_atoms": 1, "distances_between_neighbours_ang": [2.5, 2.53, 2.54, 2.59, 2.69, 2.76, 2.9], "each_atom's_nearest_in_the_slab_ang": ["Ti 2.58", "N 1.98", "Ti 2.40, N 2.63, Ti 2.74", "N 2.00", "Ti 4.09"], "heights_over_the_clean_slab's_highest_atom_but_H_ang": [2.65, 1.78, 2.07, 1.82, 3.93], "largest_move_of_a_slab_atom_but_H_ang": 0.36, "bader_charge_e": -1.81, "atoms'_Hirshfeld_moments_muB": [0.0, 0.0, 0.0, 0.0, 0.0], "moment_of_the_cell_muB": 0.0, "work_function_eV": 4.2, "binding_within_the_cluster_lifted_off_and_frozen_eV": 13.88, "binding_of_that_frozen_cluster_to_the_slab_eV": 11.2, "distance_to_its_periodic_image_ang": 6.6, "atoms_from_its_middle_ang": ["Pt 0.70 -0.54 0.20", "Pt -1.80 -0.08 -0.67", "Pt 2.20 -2.46 -0.38", "Pt -0.14 2.11 -0.62", "Pt -0.96 0.97 1.48"], "nearest_slab_atoms_ang": ["N -1.78 -0.24 -2.64", "N -0.06 2.33 -2.61", "Ti 2.84 -1.44 -2.45", "Ti 0.41 0.13 -2.28", "N 3.28 -3.56 -2.52", "Ti 1.16 -3.89 -2.47", "Ti -2.24 1.92 -2.50", "N 0.68 -1.84 -2.65", "Ti -3.86 -0.62 -2.53", "Ti 2.01 2.71 -2.55", "Ti -1.37 -2.31 -2.57", "Ti -0.49 4.40 -2.54"]}}, "lone_adatom": {"binding_against_the_free_atom_eV": {"r²SCAN+rVV10": 4.3, "RPBE": 3.43, "PBEsol": 4.32}, "in_r²SCAN+rVV10": {"each_atom's_nearest_in_the_slab_ang": ["Ti 2.50, Ti 2.50, N 2.74, N 2.74"], "heights_over_the_clean_slab's_highest_atom_but_H_ang": [2.09], "largest_move_of_a_slab_atom_but_H_ang": 0.22, "bader_charge_e": -0.84, "atoms'_Hirshfeld_moments_muB": [0.0], "moment_of_the_cell_muB": 0.0, "work_function_eV": 3.57}}, "free_atom's_unpaired_electrons": {"r²SCAN+rVV10": 2.0, "RPBE": 2.0, "PBEsol": 2.0}, "bulk_metal_cohesive_energy_eV": {"r²SCAN+rVV10": 6.11, "RPBE": 4.83, "PBEsol": 6.41}, "clean_slab_in_r²SCAN+rVV10": {"work_function_eV": 2.77}, "other_runs": "Those of the lone adatom, the clean slab and the other references are in this pair's record of two atoms, and each smaller cluster's in its own.", "notes_on_the_results": {"doubts": ["With 4 and 5 Pt a learned potential gave a lower structure that came too near its periodic image, such as an endless chain, so a larger cell may hold a lower and longer shape.", "The program questioned the state or energy of the free atom in PBEsol (fractionally_occupied_shell)."]}, "run_times": ["relaxations with a learned potential, and not DFT, 5 runs (109 atoms): 2 to 18 s each on one shared H100.", "search for a cluster's structures on the learned potential PET-MAD-S v1.6.0 (109 atoms): 339 s on 8 vCPUs (AMD EPYC).", "search for a cluster's structures on the learned potential PET-OMat-S v1.0.0 (109 atoms): 269 s on 8 vCPUs (AMD EPYC).", "r²SCAN+rVV10 points of a first look at a cluster, in the DFT code, 9 runs (109 atoms): 90 to 276 s each on 8 vCPUs (AMD EPYC, Intel Xeon).", "r²SCAN+rVV10 points of a first look at a cluster (first steps chosen on PET-MAD-S v1.6.0, corrected to them), in the DFT code, 6 runs (109 atoms): 87 to 144 s each on 8 vCPUs (AMD EPYC, Intel Xeon).", "r²SCAN+rVV10 points of a first look at a cluster (first steps chosen on PET-OMat-S v1.0.0, corrected to them), in the DFT code, 8 runs (109 atoms): 81 to 189 s each on 8 vCPUs (AMD EPYC, Intel Xeon).", "r²SCAN+rVV10 points that relax a cluster (first steps chosen on PET-OMat-S v1.0.0, corrected to them), in the DFT code, 2 runs (109 atoms): 270 to 272 s each on 8 vCPUs (Intel Xeon).", "r²SCAN+rVV10 points that relax a cluster, with the search for lower states (first steps chosen on PET-OMat-S v1.0.0, corrected to them), in the DFT code, 3 runs (109 atoms): 464 to 689 s each on 32 vCPUs (AMD EPYC).", "r²SCAN+rVV10 points that relax a cluster, with the search for lower states (first steps chosen on PET-MAD-S v1.6.0, corrected to them), in the DFT code (109 atoms): 756 s on 32 vCPUs (AMD EPYC).", "RPBE points that relax a cluster, with the search for lower states (first steps chosen on PET-OMat-S v1.0.0, corrected to them), in the DFT code, 2 runs (109 atoms): 247 to 260 s each on 32 vCPUs (AMD EPYC).", "PBEsol points that relax a cluster, with the search for lower states (first steps chosen on PET-OMat-S v1.0.0, corrected to them), in the DFT code, 2 runs (109 atoms): 379 to 847 s each on 32 vCPUs (AMD EPYC, Intel Xeon).", "r²SCAN+rVV10 single points of a cluster lifted off its slab, with the search for lower states, in the DFT code, 2 runs (5 atoms): 537 to 695 s each on 8 vCPUs (AMD EPYC, Intel Xeon)."]}